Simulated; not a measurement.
{"formula": "Ta2Rh5Al", "space_group": "Pbam", "property": "orbital make-up of the electronic states", "method": {"name": "r²SCAN, with Löwdin's projections of the states", "program": "our DFT code", "known_error": "In our tests on 61 crystals, our DFT code and VASP agreed within 0.05 eV on a centre and 1 point on a share nine times in ten, but another choice of orbitals often changes a share by 10 to 60% of itself, and typically moves a centre by 0.1 eV, or by 0.3 for an early metal's d and 0.7 for a metal's p."}, "notes": ["Our DFT code projects the states on free atoms' orbitals, made orthogonal by Löwdin's method, and our own script averages over energy, so counts and shares are approximate.", "A shell's centre is the mean energy of the middle 80% of its filled states, over all its element's atoms, and its marks are the means around their 10% and 90% points. Its count includes its share of the bonds, so a formally empty shell has one too.", "Energies are from the Fermi level, and states are counted down to −12 eV, or −17 for Ta 5d and Al 3p. A shell may have gaps between its marks, so its centre is a mean and needn't be a level. Weight in a distant band can pull a mark far out, and the centre too.", "Densities of states are of both spins, and are converged to about 5%, except beside narrow peaks and in dips. Those at the Fermi level are averaged over about 0.1 eV, so beside a steep edge they take in its tail.", "The rest of the states lies in shells that aren't named, such as most elements' outer s, or in no orbital, as between the atoms. Most metals' empty p shells aren't projected on, so their neighbours' counts and shares take in part of that weight.", "These states are calculated without spin–orbit coupling, which would split Ta 5d."], "structure": {"cell": {"a": 5.428, "b": 10.645, "c": 4.022}, "sites": [["Ta", "4g", 0.181, 0.1406, 0], ["Rh", "2b", 0, 0, 0.5], ["Rh", "4g", 0.1928, 0.3917, 0], ["Rh", "4h", 0.0728, 0.7426, 0.5], ["Al", "2d", 0, 0.5, 0.5]], "relaxed_in": "r²SCAN", "starting_structure": "a guess, made by putting other elements into another crystal's structure, and relaxing or resizing it with learned potentials"}, "values": {"filled_shells": {"Ta 5d": {"electrons_per_atom": 3.7, "centre_eV": -3.97, "lower_mark_eV": -6.0, "upper_mark_eV": -1.5}, "Rh 4d": {"electrons_per_atom": 8.3, "centre_eV": -3.43, "lower_mark_eV": -5.6, "upper_mark_eV": -1.4}, "Al 3p": {"electrons_per_atom": 2.3, "centre_eV": -4.09, "lower_mark_eV": -6.6, "upper_mark_eV": -1.4}}, "states_at_the_fermi_level_per_eV_per_atom": 0.13, "mean_states_per_eV_per_atom_in_ranges_from_the_fermi_level": {"−1.5 to 0 eV": 0.49, "−0.3 to 0 eV": 0.17, "0 to 0.3 eV": 0.14, "0 to 1.5 eV": 0.88}, "shares_at_the_fermi_level_percent": {"Rh 4d": 46, "Ta 5d": 31, "Al 3p": 7, "the rest": 15}, "states_at_the_fermi_level_per_eV_per_atom_of_its_element": {"Ta 5d": 0.16, "Rh 4d": 0.095, "Al 3p": 0.077}}, "ground_state": {"method": "r²SCAN", "program": "our DFT code", "energy_above_hull_meV_per_atom": 0, "magnetic_order": "none"}, "notes_on_the_results": {"notes": ["Within 1.5 eV of the Fermi level the density of states, per eV and atom and averaged over about 0.1 eV, is highest (1.46) at +1.05 eV. Within 1.5 eV of the Fermi level it is lowest (0.12) at +0.05 eV."]}, "run_times": {"this_property": ["Our DFT code, r²SCAN single point with density of states (16 atoms, 252 k-points, 1,344-point k-mesh for the density of states): 46 s on 16 vCPUs (AMD EPYC)."]}}